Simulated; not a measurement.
{"formula": "Na4Ca2SnAs4", "space_group": "Cc", "property": "Bader charges", "method": {"name": "r²SCAN+rVV10, with Bader's analysis of the density", "program": "our DFT code", "known_error": "In our tests on over 100 crystals, our DFT code's and VASP's mean charges of an element differed by 0.01 e in the median, and by about 0.3 e at most, in perchlorates, where our DFT code's match a calculation with all the electrons."}, "notes": ["Sites are numbered by element in the order of the structure's list, and are given only where an element's atoms differ by 0.05 e or more.", "A Bader charge is not an oxidation state: in a salt it's usually smaller, and in an alloy it also counts how the atoms share the space.", "Our own script averages the atoms' charges, and gives any maximum of the density on a bond between two like atoms of a non-metal or metalloid to those atoms.", "The values leave out spin–orbit coupling."], "caution": "The crystal's structure or ground state is in some doubt; see the notes after the results.", "values": {"mean_charges_e": {"Na": 0.82, "Ca": 1.42, "Sn": 0.59, "As": -1.67}, "charges_of_unlike_sites_e": {"As1": -1.64, "As2": -1.7, "As3": -1.64, "As4": -1.71}, "mean_basin_volumes_Å3": {"Na": 10.8, "Ca": 15.3, "Sn": 22.4, "As": 46.9}}, "structure": {"cell": {"a": 9.566, "b": 16.593, "c": 7.23, "beta": 92.47}, "sites": [["Na", "4a", 0, 0.0738, 0], ["Na", "4a", 0.0719, 0.4227, 0.5554], ["Na", "4a", 0.0807, 0.2314, 0.6978], ["Na", "4a", 0.2911, 0.3535, 0.0254], ["Ca", "4a", 0.2808, 0.0253, 0.6995], ["Ca", "4a", 0.4959, 0.2366, 0.707], ["Sn", "4a", 0.2927, 0.1668, 0.3204], ["As", "4a", 0.0053, 0.4119, 0.961], ["As", "4a", 0.0666, 0.0907, 0.4116], ["As", "4a", 0.2809, 0.313, 0.4342], ["As", "4a", 0.2899, 0.1627, 0.9594]], "relaxed_in": "r²SCAN+rVV10", "starting_structure": "a guess, made by putting other elements into another crystal's structure, and relaxing or resizing it with learned potentials"}, "ground_state": {"method": "r²SCAN+rVV10", "program": "our DFT code", "energy_above_hull_meV_per_atom": 0, "magnetic_order": "none"}, "notes_on_the_results": {"notes": ["The remaining notes are on the crystal's structure and ground state.", "At its size, the gap in r²SCAN+rVV10 is typically 20 to 40% too narrow, by our tests, and can be under half the real one."]}, "run_times": {"this_property": ["Our DFT code, r²SCAN+rVV10 single point with Bader charges (22 atoms, 80 k-points): 81 s on 16 vCPUs (Intel Xeon)."]}}